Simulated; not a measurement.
{"formula": "NbIrS4", "space_group": "Pmn2_1", "property": "Seebeck coefficient against doping and temperature", "of": {"carriers": "electrons"}, "method": {"name": "Boltzmann equation at a constant relaxation time, on HSE06's bands with spin–orbit coupling, as our own script fitted them to its levels and r²SCAN's", "program": "The DFT code and BoltzTraP2 26.3.1", "known_error": "In our tests on 16 doped crystals with gaps under 1 eV in r²SCAN, it missed 66 measured coefficients by 20 μV/K in the median, and nine in ten by under 70. Our checks add no k-points between the lines that a note describes, so a value can occasionally be off by several times what they show, above all where many bands cross near an edge, as in a supercell."}, "notes": ["Each mass is that of one parabolic band with as many electrons and the same conductivity or Seebeck coefficient. Those are of the electrons alone, and count the undoped crystal's own among them.", "While one sign of carrier conducts, the coefficient depends on how the relaxation time changes with energy, and not on its length. The second set of values has scattering in proportion to the density of states, which in doped crystals missed measurements by more, nearly always falling short, and sometimes had the wrong sign.", "The highest power factor is sought among the dopings of 10¹⁷ to 10²¹ per cm³ that give the coefficient the carriers' own sign, and leave the Fermi level within 0.5 eV of the gap.", "Doping only moves the Fermi level in the static crystal's bands, which is crude at 10²¹ per cm³. Phonon drag and polarons are left out, and whether the crystal can be so doped or so heated isn't calculated."], "caution": "Some of these results are doubtful; see the notes after them.", "structure": {"cell": {"a": 3.474, "b": 11.287, "c": 11.796}, "sites": [["Ir", "2a", 0, 0.0348, 0], ["Ir", "2a", 0, 0.2421, 0.496], ["Nb", "2a", 0, 0.5507, 1.0029], ["Nb", "2a", 0, 0.7575, 0.4954], ["S", "2a", 0, 0.0583, 0.3949], ["S", "2a", 0, 0.1867, 0.8596], ["S", "2a", 0, 0.3487, 0.1102], ["S", "2a", 0, 0.3921, 0.6385], ["S", "2a", 0, 0.5555, 0.3895], ["S", "2a", 0, 0.7003, 0.8656], ["S", "2a", 0, 0.8513, 0.1004], ["S", "2a", 0, 0.9093, 0.6308]], "relaxed_in": "r²SCAN+rVV10", "starting_structure": "a guess, made by putting other elements into another crystal's structure, and relaxing or resizing it with learned potentials"}, "values": {"net_doping_per_cm3": [1e+18, 1e+19, 1e+20, 1e+21], "seebeck_coefficient_microvolt_per_K": {"300 K": [-628, -430, -234, -58], "600 K": [-683, -493, -295, -106], "900 K": [-344, -494, -328, -132]}, "seebeck_coefficient_with_scattering_by_density_of_states_microvolt_per_K": {"300 K": [-606, -410, -226, -48], "600 K": [-681, -490, -294, -102], "900 K": [-396, -501, -329, -136]}, "seebeck_coefficient_by_axis_microvolt_per_K": {"a": {"300 K": [-635, -436, -240, -58], "600 K": [-690, -496, -298, -107], "900 K": [-442, -507, -331, -133]}, "b": {"300 K": [-568, -369, -168, null], "600 K": [-543, -414, -215, null], "900 K": [351, -189, -242, null]}, "c": {"300 K": [-539, -341, null, null], "600 K": [null, null, null, null], "900 K": [367, null, null, null]}}, "conductivity_over_relaxation_time_1e18_per_ohm_m_s": {"300 K": [0.024, 0.24, 2.4, 22], "600 K": [0.023, 0.23, 2.3, 22], "900 K": [0.085, 0.24, 2.2, 22]}, "conductivity_over_relaxation_time_by_axis_1e18_per_ohm_m_s": {"a": {"300 K": [0.066, 0.66, 6.6, 63], "600 K": [0.065, 0.65, 6.5, 65], "900 K": [0.22, 0.69, 6.5, 65]}, "b": {"300 K": [0.0045, 0.045, 0.39, null], "600 K": [0.0026, 0.024, 0.22, null], "900 K": [0.022, 0.022, 0.15, null]}, "c": {"300 K": [0.0016, 0.016, null, null], "600 K": [null, null, null, null], "900 K": [0.0096, null, null, null]}}, "undoped_seebeck_coefficient_microvolt_per_K": {"600 K": -298, "900 K": -259}, "undoped_seebeck_coefficient_with_scattering_by_density_of_states_microvolt_per_K": {"600 K": -339, "900 K": -325}, "undoped_seebeck_coefficient_by_axis_microvolt_per_K": {"a": {"600 K": -523, "900 K": -382}, "b": {"600 K": 579, "900 K": 406}, "c": {"600 K": 612, "900 K": 429}}, "undoped_conductivity_over_relaxation_time_1e18_per_ohm_m_s": {"600 K": 0.0032, "900 K": 0.077}, "undoped_conductivity_over_relaxation_time_by_axis_1e18_per_ohm_m_s": {"a": {"600 K": 0.0075, "900 K": 0.2}, "b": {"600 K": 0.0014, "900 K": 0.025}, "c": {"600 K": 0.00051, "900 K": 0.011}}, "undoped_carriers_of_each_sign_per_cm3": {"600 K": 9.2e+16, "900 K": 2.4e+18}, "fermi_level_above_the_conduction_band_bottom_eV": {"300 K": [-0.12, -0.06, 0.0, 0.13], "600 K": [-0.3, -0.18, -0.06, 0.13], "900 K": [-0.4, -0.3, -0.12, 0.12]}, "conductivity_mass_in_electron_masses": {"300 K": [1.2, 1.2, 1.2, 1.3], "600 K": [1.2, 1.2, 1.2, 1.3], "900 K": [1.3, 1.3, 1.3, 1.3]}, "seebeck_mass_in_electron_masses": {"300 K": [2.8, 2.8, 2.8, 2.0], "600 K": [2.3, 2.3, 2.3, 1.9], "900 K": [2.0, 2.0, 2.0, 1.7]}, "highest_power_factor_over_relaxation_time_1e10_W_per_m_K2_s": {"300 K": 14, "600 K": 28, "900 K": 41}, "doping_at_that_power_factor_per_cm3": {"300 K": 2e+20, "600 K": 5e+20, "900 K": 6e+20}, "seebeck_coefficient_at_that_power_factor_microvolt_per_K": {"300 K": -170, "600 K": -165, "900 K": -171}, "gap_of_these_bands_eV": 0.85}, "ground_state": {"method": "r²SCAN+rVV10", "program": "dft", "energy_above_hull_meV_per_atom": 0, "magnetic_order": "none"}, "notes_on_the_results": {"notes": ["The bands are r²SCAN's, corrected by a fit to HSE06's own levels at 36 k-points. Near the edges the fit misses a point that is left out of it by about 5 meV, on average.", "The bands have a gap of 0.85 eV, against a gap of 0.37 eV in r²SCAN with spin–orbit coupling. HSE06 was made self-consistent on a thin k-mesh, which can widen a narrow gap by about 0.05 eV.", "Within 0.3 eV of their bottom, the conduction bands have minima at Γ (one valley, shared by 2 bands), at Γ (one valley, 0.12 eV higher) and at the zone-boundary point k = (0, 0.5, 0) (one valley, 0.19 eV higher). Here k is in the reciprocal axes of the conventional cell. Valleys with a barrier of under 15 meV between them count as one. Where two bands cross, the interpolation can make the crossing look like a valley.", "The sums count the calculated bands' states within 1.2 eV of the band edges, with BoltzTraP2's limit on the Fermi function's argument (fd._FD_XMAX) set to 60. For the second set, our script finds the mean squared velocity at each energy in bins of 0.005 meV, on up to eight randomly shifted k-meshes.", "BoltzTraP2 interpolated the bands from 496 k-points that symmetry leaves distinct, and misses further points near the edges by about 1 meV. The crystal's lattice planes lie up to 11.8 Å apart, so each k-point near a band edge was put on a line of 16 across the zone, at right angles to those planes. As a check, the sums were repeated with lines of half as many, and with a Fourier series that is smoother from one line to the next, each time with other random shifts. That changes the given tables of Seebeck coefficients and conductivities by 2% or less, with a coefficient's size taken as at least 86 μV/K and at most 500. The values along an axis are null wherever it conducts under 2% as well as the best, since the fit's errors of a few meV can exceed the bands' own dispersion along it.", "The undoped crystal's own electrons and holes change the coefficient by 10 μV/K or more up to 10¹⁹ per cm³ at 900 K, and the second set's often at heavier doping and lower temperature too. Those values hang on the gap, and on giving electrons and holes the same relaxation time.", "The undoped values hang on the gap, and the coefficient above all on the assumption that electrons and holes have the same relaxation time. At 600 K they hold only for a perfect crystal, since a real one's defects can outnumber so few carriers. At 300 K so few carriers cross the gap that they aren't given.", "The values without an axis are for grains of all orientations side by side. It can conduct under 5% as well along b and along c as it does at best, so the coefficient there is of little use, and a few carriers of the other sign can set it.", "The remaining notes are on the crystal's structure and ground state.", "Learned potentials relaxed some other structures of this formula and put them higher, and DFT didn't calculate them, so one may still be lower.", "In r²SCAN+rVV10, a gap as narrow as this crystal's is often half the real one, or less."]}, "run_times": {"this_property": ["r²SCAN single point (24 atoms, 24 k-points): 26 s on 4 vCPUs (AMD EPYC).", "r²SCAN single point (24 atoms, 96 k-points): 27 s on 16 vCPUs (AMD EPYC).", "r²SCAN single point with band energies, 2 runs (24 atoms, 48 k-points): 17 s (bands at 12 k-points) and 56 s (bands at 88 k-points) on 16 vCPUs (AMD EPYC).", "r²SCAN+SOC single point with band energies, 7 runs (24 atoms, 40 k-points): from 45 s (bands at 6 k-points) to 3.1 min (bands at 40 k-points) on 16 vCPUs (Intel Xeon), summing to 12 min.", "Gaussian-process model of a hybrid's correction to the bands, 3 runs: 2 to 3 s each on 4 vCPUs (AMD EPYC), summing to 7 s.", "HSE06+SOC single point with band energies, 5 runs (24 atoms, 10 k-points, bands at 6 k-points, light settings): 3.3 to 5.9 min each on 32 vCPUs (Intel Xeon), summing to 25 min.", "r²SCAN+SOC single point with band energies, 5 runs (24 atoms, 40 k-points): from 94 s to 2.6 min (both of those: bands at 65 k-points) on 16 vCPUs (Intel Xeon), summing to 11 min.", "BoltzTraP2, band interpolation and Boltzmann transport, 3 runs (24 atoms, 30 bands): from 15 s (268 irreducible k-points) to 21 s (496 irreducible k-points) on 4 vCPUs (AMD EPYC), summing to 55 s.", "BoltzTraP2, band interpolation and search for valleys (24 atoms, 30 bands, 178 irreducible k-points): 3 s on 4 vCPUs (AMD EPYC).", "Together these used 20 vCPU-hours."]}}